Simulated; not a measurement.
{"formula": "CH4FrN3", "space_group": "Pnma", "property": "orbital make-up of the electronic states", "method": {"name": "r²SCAN+rVV10, with Löwdin's projections of the states", "program": "our DFT code", "known_error": "In our tests on 61 crystals, our DFT code and VASP agreed within 0.05 eV on a centre and 1 point on a share nine times in ten, but another choice of orbitals often changes a share by 10 to 60% of itself, and typically moves a centre by 0.1 eV, or by 0.3 for an early metal's d and 0.7 for a metal's p."}, "notes": ["Our DFT code projects the states on free atoms' orbitals, made orthogonal by Löwdin's method, and our own script averages over energy, so counts and shares are approximate.", "A shell's centre is the mean energy of the middle 80% of its filled states, over all its element's atoms, and its marks are the means around their 10% and 90% points. Its count includes its share of the bonds, so a formally empty shell has one too.", "Energies are from the valence-band top, and states are counted down to −12 eV. A shell may have gaps between its marks, so its centre is a mean and needn't be a level. Weight in a distant band can pull a mark far out, and the centre too.", "The shares of the highest filled and the lowest empty state are means over any states that are degenerate with them. Those within 0.3 eV can differ, since a flatter band nearby can outweigh that state.", "The values leave out spin–orbit coupling.", "The remaining notes are on the crystal's structure and ground state.", "Nearly all the compounds of Fr from which the hull is built are copies of like elements' compounds, so a missing competing phase is likelier than usual.", "The gap in r²SCAN+rVV10 is typically 20 to 30% too narrow, by our tests."], "caution": "Some of these results are doubtful; see the notes after them.", "values": {"filled_shells": {"C 2p": {"electrons_per_atom": 1.8, "centre_eV": -5.65, "lower_mark_eV": -8.6, "upper_mark_eV": -4.1}, "N 2p": {"electrons_per_atom": 4.2, "centre_eV": -3.69, "lower_mark_eV": -9.1, "upper_mark_eV": -0.4}, "H 1s": {"electrons_per_atom": 0.5, "centre_eV": -7.38, "lower_mark_eV": -10.1, "upper_mark_eV": -4.3}}, "shares_within_0.3_eV_of_the_valence_band_top_percent": {"N 2p": 96, "the rest": 4}, "shares_within_0.3_eV_of_the_conduction_band_bottom_percent": {"C 2p": 9, "N 2p": 5, "H 1s": 3, "the rest": 83}, "shares_of_the_highest_filled_state_percent": {"N 2p": 98, "the rest": 2}, "shares_of_the_lowest_empty_state_percent": {"H 1s": 4, "N 2p": 1, "the rest": 94}}, "structure": {"cell": {"a": 7.154, "b": 7.262, "c": 7.911}, "sites": [["Fr", "4c", 0.0133, 0.25, 0.0829], ["C", "4c", 0.114, 0.25, 0.6319], ["N", "4c", 0.4725, 0.25, 0.9864], ["N", "8d", 0.1735, 0.0835, 0.6814], ["H", "8d", 0.0641, 0.6294, 0.5443], ["H", "8d", 0.2225, 0.6025, 0.268]], "relaxed_in": "r²SCAN+rVV10", "starting_structure": "a guess, made by putting other elements into another crystal's structure, with its cell estimated from like compounds, by learned potentials and a fit to DFT's volumes"}, "ground_state": {"method": "r²SCAN+rVV10", "program": "our DFT code", "energy_above_hull_meV_per_atom": 0, "magnetic_order": "none"}, "notes_on_the_results": {"notes": ["What a shell has below the lowest energy that is counted, as in the 2s bands of N, O and F, is left out, so its count can be short. That limit may run through a band here, so the marks and centres of H 1s may depend on it.", "The rest of the states lies in shells that aren't named, such as most elements' outer s, or in no orbital, as between the atoms. At the conduction-band bottom it is so large that the named shells are a poor description. Most metals' empty p shells aren't projected on, so their neighbours' counts and shares take in part of that weight."]}, "run_times": {"this_property": ["Our DFT code, r²SCAN+rVV10 single point with density of states (36 atoms, 4×4×4 k-mesh, 448-point k-mesh for the density of states): 99 s on 16 vCPUs (Intel Xeon)."]}}